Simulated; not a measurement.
{"formula": "Ba3Ho2WO9", "space_group": "P-3m1", "property": "effective masses", "method": {"name": "r²SCAN without spin–orbit coupling or phonons, as the bare bands' conductivity masses, averaged over each edge's carriers at 300 K", "program": "Our DFT code and BoltzTraP2 26.3.1", "known_error": "We have no test with 4f electrons in the core, and in our tests against HSE06 with spin–orbit coupling, r²SCAN's mean masses were 8% off for the electrons of 12 semiconductors and 13% off for the holes of nine, which were mostly too light."}, "notes": ["A carrier's mass is the harmonic mean over directions.", "The distance to the next band is the least at one k-point, among the states within 0.1 eV of the edge.", "Spin–orbit coupling on its heavy atoms can change the masses markedly.", "Real 4f levels, which are left out, can lie within the gap, and then take the place of a band edge.", "The remaining notes are on the crystal's structure and ground state.", "Ho is calculated as trivalent, with its 4f electrons held in the core, so their moment and levels are left out. Its PAW file is pslibrary's, regenerated with an added f projector that was set by agreement with VASP.", "The gap in r²SCAN is usually too narrow, but the 4f levels that are left out, above all Pr's and Tb's, can really lie inside a wide gap, and make the real one narrower still.", "The ground state's values with spin–orbit coupling are our DFT code's without it, plus the changes that VASP finds in r²SCAN, since our DFT code can't add it with our PAW files that hold 4f electrons in the core."], "values": {"electron_mass_mₑ": 1.1, "electron_masses_by_direction_mₑ": {"in the ab plane": 1.0, "along c": 1.6}, "electron_density_of_states_mass_mₑ": 1.8, "effective_density_of_conduction_states_at_300_K_per_cm3": 5.9e+19, "conduction_bottom_at": "Γ", "distance_to_the_next_conduction_band_eV": 0.1, "hole_mass_mₑ": 2.2, "hole_masses_by_direction_mₑ": {"in the ab plane": 1.6, "along c": 9.4}, "hole_density_of_states_mass_mₑ": 2.5, "effective_density_of_valence_states_at_300_K_per_cm3": 1e+20, "valence_top_at": "A", "distance_to_the_next_valence_band_eV": 0.02}, "structure": {"cell": {"a": 6.02, "c": 7.353}, "sites": [["Ba", "1a", 0, 0, 0], ["Ba", "2d", "1/3", "2/3", 0.3146], ["Ho", "2d", "1/3", "2/3", 0.8294], ["W", "1b", 0, 0, 0.5], ["O", "3e", 0.5, 0, 0], ["O", "6i", 0.1517, 0.8483, 0.6499]], "relaxed_in": "r²SCAN", "starting_structure": "a guess, made by putting other elements into another crystal's structure, and relaxing or resizing it with learned potentials"}, "ground_state": {"method": "r²SCAN", "program": "our DFT code", "energy_above_hull_meV_per_atom": 0, "magnetic_order_without_4f_moments": "none"}, "run_times": {"this_property": ["Our DFT code, r²SCAN single point with band energies (15 atoms, 36 k-points, bands at 38 k-points): 15 s on 4 vCPUs (Intel Xeon).", "Our DFT code, r²SCAN single point with band energies, 4 runs (15 atoms, 36 k-points): from 14 s (bands at 255 k-points) to 31 s (bands at 320 k-points) on 16 vCPUs, summing to 81 s.", "BoltzTraP2, band interpolation and Boltzmann transport (15 atoms, 7 bands, 486 irreducible k-points): 5 s on 4 vCPUs (Intel Xeon).", "Together these used 23 vCPU-minutes."]}}